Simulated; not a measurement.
{"reaction": "Rh(EtCp)(CO) + GeH4 → RhH(EtCp)(GeH3)(CO)", "what": "Oxidative addition in the gas: the metal inserts into the Ge–H bond of GeH4.", "abbreviations": {"EtCp": "ethylcyclopentadienyl, C7H9"}, "about": "One reaction of two uncharged molecules in the gas. The first is a precursor for atomic layer or chemical vapour deposition, a fragment of one or the product of its earlier exchanges, and the other a co-reactant, etchant, by-product or radical that it may meet. Such reactions run where doses overlap, and are only analogues of those on a surface. The reaction was listed by rule, so the same pair may react faster in another way, and its molecules may never have been made. Each is taken as a monomer, though some, such as BH3 and many of Al's, dimerise. Formulas show which atoms are joined, and no multiple bonds.", "method": {"program": "PySCF 2.15.1, in Gaussian basis sets with density fitting. Elements beyond Kr have scalar-relativistic core potentials, and lighter ones no relativity.", "search": "The learned potential OrbMol-v2 searched each molecule's shapes, conformers and spins. It sought the path from random guesses with the bonds half made, and by drawing the free molecules together, and followed each saddle down on both sides. Isomers of one complex are taken to interconvert freely.", "structures": "The lowest few forms of each molecule and the lowest path's saddles were relaxed in ωB97X-D3(BJ), in def2-TZVP with def2-SVP on C and H. So were that path's intermediates, and the reactants' complex and the deepest one where the potential binds them by over 34 kJ/mol, in one whole spin. That functional also gave the harmonic vibrations (by finite differences), the dipoles, the Mayer bond orders and the Hirshfeld charges, whose free atoms are spherical, spin-restricted Hartree–Fock ones.", "energies": "Single points on those structures in def2-TZVPD, with no counterpoise correction. ωB97M-V is the main method, and each molecule has the spin that is lowest in it. Open shells are unrestricted, and so is a singlet saddle, pair's complex or molecule with a partly filled d shell, where ωB97X-D3(BJ) finds that lower. Those states were tested for stability only in that functional, from which the others start. The d⁰ molecules of Cr, Ru and Os were tested too, unless a doubt says otherwise, but are taken as open shells only where all four functionals prefer that by 8 kJ/mol or more, since exact exchange favours it. Other singlet molecules are restricted and untested. r²SCAN has no exact exchange, and usually puts barriers too low. Spin–orbit coupling is left out, but for the levels of free O, OH and halogen atoms, which are from separate first-order PBE0 runs in our DFT code.", "thermal_terms": "Ideal gases at 1 bar, of rigid rotors with unscaled harmonic vibrations, each in one conformer. The entropy of modes under about 100 cm⁻¹ is damped by Grimme's formula. All the methods share these terms.", "rates": "Transition-state theory from the free reactants over each saddle, with Eckart's tunnelling. That is in series with their meeting, as hard spheres 5 Å across, and with the products' parting, by detailed balance with such a meeting (or for a single product, with its falling apart at kT/h). They're forward rates, in the limit of high pressure, with any complex in a steady state. An error of 10 kJ/mol changes one eightfold at 300 °C. The shared entropies' error can be tenfold too, and isn't in the spread."}, "known_errors": ["Against measurements on small molecules, ωB97M-V missed three of our five marks. Its reaction enthalpies are off by 7 kJ/mol on average (8%) in 27 cases with no transition metal, which passed, and by 20 (24%) in 14 with one, which missed. Its 16 rates of abstraction are off threefold on average, which passed. Its 12 other rates are off twentyfold, and their changes between like cases by 106%, which missed. The worst are its only two of transition metals: Ti(NMe2)4 with NH3 is ten million times too slow, for no known reason, and Fe(CO)4 with H2, which changes spin, 20,000 times too fast. Its 20 activation energies are off by 7 kJ/mol (42%), which missed. In that order CCSD(T), which lacks that Ti case, is off by 6%, 16%, elevenfold, eightfold and 21%. Four more cases have no calculated rate. Nearly all the rates are of silanes and germanes, and none is of Mo, W, Ru, Rh or Ir, nor of an exchange between centres, a silylation, an addition to an oxo or a transfer of O.", "In 47 random cases with a rate, most of them small, a separate search from other random starts gave one over ten times higher in 1 (2%), by 300,000 times, and over ten times lower in 2.", "DFT refines only the potential's lowest saddle for a stage, unless that fails. "], "molecules": {"Rh(EtCp)(CO)": {"spin": "singlet", "other_spins_over_it_kJ_mol": {"triplet": {"ωB97M-V": 6.3, "PW6B95-D3(BJ)": 6.6, "PBE0-D3(BJ)": 3.0, "r²SCAN-D4": 2.0}}, "charges_e": ["Rh +0.21"], "dipole_D": 2.0, "symmetry_number": 1}, "GeH4": {"spin": "singlet", "reacting_bonds": ["Ge–H 1.53 Å, order 0.96"], "charges_e": ["Ge +0.24"], "dipole_D": 0.0, "symmetry_number": 12}, "RhH(EtCp)(GeH3)(CO)": {"spin": "singlet", "reacting_bonds": ["Rh–Ge 2.39 Å, order 0.85", "Rh–H 1.55 Å, order 0.83"], "charges_e": ["Rh +0.24"], "dipole_D": 3.22, "symmetry_number": 1}}, "the_parted_bond_in_the_product": "Ge–H 2.45 Å, order 0.07", "reaction_enthalpy_at_298_K_kJ_mol": {"ωB97M-V": -202.8, "PW6B95-D3(BJ)": -196.6, "PBE0-D3(BJ)": -210.7, "r²SCAN-D4": -219.1, "range": "22.5 kJ/mol, 11% of their mean size", "signs": "agree"}, "of_which_zero_point_kJ_mol": 11.6, "reaction_entropy_at_298_K_J_mol_K": -160.4, "ωB97M-V_reaction_free_energy_at_1_bar_kJ_mol": {"100 °C": -142.6, "200 °C": -126.2, "300 °C": -110.0, "400 °C": -93.8}, "paths": [{"whole_spin": "singlet", "tries": 76, "path": "The lowest found. A lower one may exist.", "stages": [{"no_barrier": "On the potential the free reactants can fall together into the product with no barrier. ωB97X-D3(BJ) single points at 26 places on that approach, from +6 to -228 kJ/mol over those molecules in their lowest spins, show none over 4 kJ/mol, though one between two of them wouldn't show, and that functional and basis tend to bind more than ωB97M-V does."}]}], "rates": {"no_saddle": "The methods enter only by the reaction's free energy, so their agreement says nothing of the rate's error.", "°C": [100, 200, 300, 400], "log10_rate_constant_cm3_per_molecule_and_s": {"hard spheres": [-9.5, -9.5, -9.4, -9.4]}, "ωB97M-V_log10_chance_per_collision": [0.0, 0.0, 0.0, 0.0], "ωB97M-V_limited_at_300_°C_by": "the reactants' meeting, so this is only a ceiling, and the need to line up can make the real rate far lower"}, "doubts": ["A single product has to lose its energy in collisions, so at a reactor's low pressure the rate can be far lower, or the product may fall apart in another way."], "run_times": ["search over shapes, conformers and spins, with the learned potential OrbMol-v2, 3 runs (5 to 24 atoms): 10 to 220 s each on 4 vCPUs (AMD EPYC, Intel Xeon).", "ωB97X-D3(BJ) relaxations and vibrations, and single points in four functionals, in PySCF, 2 runs (19 to 24 atoms): 4,053 to 5,990 s each on 16 vCPUs (AMD EPYC, Intel Xeon).", "ωB97X-D3(BJ) relaxations and vibrations, and single points in four functionals, in PySCF (5 atoms): 24 s on 4 vCPUs (AMD EPYC).", "search for a reaction's path, with the learned potential OrbMol-v2 (24 atoms): 1,034 s on 16 vCPUs (Intel Xeon).", "ωB97X-D3(BJ) single points along a path, in PySCF (24 atoms): 3,722 s on 16 vCPUs (Intel Xeon)."]}